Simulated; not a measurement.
{"formula": "AgRhGeS4", "space_group": "Imma", "property": "Seebeck coefficient against doping and temperature", "of": {"carriers": "electrons"}, "method": {"name": "Boltzmann equation at a constant relaxation time, on r²SCAN's bands with spin–orbit coupling", "program": "The DFT code and BoltzTraP2 26.3.1", "known_error": "In our tests on 18 doped crystals with gaps under 1 eV in r²SCAN, it missed 76 measured coefficients by 24 μV/K in the median, and nine in ten by under 100."}, "notes": ["BoltzTraP2 interpolated the bands from 271 k-points that symmetry leaves distinct, and misses further points near the edges by about 2 meV.", "Each mass is that of one parabolic band with as many electrons and the same conductivity or Seebeck coefficient. Those are of the electrons alone, and count the undoped crystal's own among them.", "The values without an axis are for grains of all orientations side by side.", "While one sign of carrier conducts, the coefficient depends on how the relaxation time changes with energy, and not on its length. The second set of values has scattering in proportion to the density of states, which in doped crystals missed measurements by more, nearly always falling short, and sometimes had the wrong sign.", "Doping only moves the Fermi level in the static crystal's bands, which is crude at 10²¹ per cm³. Phonon drag and polarons are left out, and whether the crystal can be so doped or so heated isn't calculated.", "The remaining notes are on the crystal's structure and ground state.", "r²SCAN puts Cu's and Ag's filled d levels too high, so such a compound's gap is typically 0.6 to 1.1 eV too narrow, and can close."], "caution": "Some of these results are doubtful; see the notes after them.", "structure": {"cell": {"a": 7.206, "b": 7.272, "c": 10.053}, "sites": [["Ag", "4e", 0, 0.25, 0.6177], ["Rh", "4a", 0, 0, 0], ["Ge", "4c", 0.25, 0.25, 0.25], ["S", "8h", 0, 0.0218, 0.2357], ["S", "8i", 0.2136, 0.25, 0.0132]], "relaxed_in": "r²SCAN", "starting_structure": "a guess, made by putting other elements into another crystal's structure, and relaxing or resizing it with learned potentials"}, "values": {"net_doping_per_cm3": [1e+18, 1e+19, 1e+20, 1e+21], "seebeck_coefficient_microvolt_per_K": {"300 K": [-461, -277, -152, -58], "600 K": [-625, -430, -250, -105], "900 K": [-590, -500, -309, -137]}, "seebeck_coefficient_with_scattering_by_density_of_states_microvolt_per_K": {"300 K": [-356, -169, -48, -27], "600 K": [-487, -293, -130, -47], "900 K": [-530, -377, -196, -67]}, "seebeck_coefficient_by_axis_microvolt_per_K": {"a": {"300 K": [-454, -270, -145, -58], "600 K": [-617, -421, -244, -104], "900 K": [-632, -496, -305, -137]}, "b": {"300 K": [-475, -290, -160, -61], "600 K": [-638, -442, -260, -109], "900 K": [-540, -508, -317, -142]}, "c": {"300 K": [-458, -275, -153, -56], "600 K": [-624, -428, -249, -102], "900 K": [-593, -497, -306, -133]}}, "conductivity_over_relaxation_time_1e18_per_ohm_m_s": {"300 K": [0.05, 0.5, 4.8, 44], "600 K": [0.047, 0.47, 4.6, 42], "900 K": [0.056, 0.43, 4.3, 38]}, "conductivity_over_relaxation_time_by_axis_1e18_per_ohm_m_s": {"a": {"300 K": [0.062, 0.61, 5.6, 48], "600 K": [0.054, 0.54, 5.2, 46], "900 K": [0.06, 0.48, 4.7, 41]}, "b": {"300 K": [0.041, 0.41, 4.3, 44], "600 K": [0.043, 0.43, 4.3, 42], "900 K": [0.055, 0.41, 4.1, 38]}, "c": {"300 K": [0.048, 0.47, 4.5, 41], "600 K": [0.044, 0.44, 4.3, 39], "900 K": [0.051, 0.4, 4.0, 35]}}, "undoped_seebeck_coefficient_microvolt_per_K": {"600 K": -372, "900 K": -337}, "undoped_seebeck_coefficient_with_scattering_by_density_of_states_microvolt_per_K": {"600 K": -685, "900 K": -488}, "undoped_seebeck_coefficient_by_axis_microvolt_per_K": {"a": {"600 K": -718, "900 K": -521}, "b": {"600 K": -20, "900 K": -167}, "c": {"600 K": -493, "900 K": -357}}, "undoped_conductivity_over_relaxation_time_1e18_per_ohm_m_s": {"600 K": 0.00053, "900 K": 0.03}, "undoped_conductivity_over_relaxation_time_by_axis_1e18_per_ohm_m_s": {"a": {"600 K": 0.00049, "900 K": 0.028}, "b": {"600 K": 0.00064, "900 K": 0.034}, "c": {"600 K": 0.00046, "900 K": 0.027}}, "undoped_carriers_of_each_sign_per_cm3": {"600 K": 7800000000000000.0, "900 K": 5e+17}, "fermi_level_above_the_conduction_band_bottom_eV": {"300 K": [-0.06, 0.0, 0.09, 0.27], "600 K": [-0.21, -0.08, 0.05, 0.25], "900 K": [-0.37, -0.21, -0.02, 0.22]}, "conductivity_mass_in_electron_masses": {"300 K": [0.56, 0.57, 0.58, 0.64], "600 K": [0.6, 0.6, 0.61, 0.67], "900 K": [0.65, 0.65, 0.66, 0.74]}, "seebeck_mass_in_electron_masses": {"300 K": [0.78, 0.85, 1.3, 2.0], "600 K": [1.4, 1.4, 1.6, 1.9], "900 K": [1.6, 1.6, 1.7, 1.8]}, "highest_power_factor_over_relaxation_time_1e10_W_per_m_K2_s": {"300 K": 15, "600 K": 48, "900 K": 73}, "doping_at_that_power_factor_per_cm3": {"300 K": 6e+20, "600 K": 7e+20, "900 K": 8e+20}, "seebeck_coefficient_at_that_power_factor_microvolt_per_K": {"300 K": -76, "600 K": -122, "900 K": -153}, "with_a_coefficient_of_at_least_100_microvolt_per_K": {"highest_power_factor_over_relaxation_time_1e10_W_per_m_K2_s": {"300 K": 15}, "doping_at_that_power_factor_per_cm3": {"300 K": 3e+20}, "seebeck_coefficient_at_that_power_factor_microvolt_per_K": {"300 K": -101}}, "gap_of_these_bands_eV": 1.0}, "ground_state": {"method": "r²SCAN", "program": "dft", "energy_above_hull_meV_per_atom": 0, "magnetic_order": "none"}, "notes_on_the_results": {"notes": ["The undoped crystal's own electrons and holes change the coefficient by 10 μV/K or more up to 10¹⁸ per cm³ at 900 K, and the second set's often at heavier doping and lower temperature too. Those values hang on the gap, and on giving electrons and holes the same relaxation time. r²SCAN usually makes a gap too narrow. HSE06 gives these bands a gap of 1.52 eV.", "The bands have a gap of 1.00 eV, against a gap of 0.99 eV without spin–orbit coupling.", "Within 0.3 eV of their bottom, the conduction bands have minima at Γ (one valley), at the zone-boundary point k = (0, 0, 1) (one valley, 0.07 eV higher), at a point near k = (0.54, 0.43, 0) (4 valleys, 0.10 eV higher) and at Γ (one valley, 0.23 eV higher). Here k is in the reciprocal axes of the conventional cell. Valleys with a barrier of under 15 meV between them count as one.", "The undoped values hang on the gap, and the coefficient above all on the assumption that electrons and holes have the same relaxation time. At 600 K they hold only for a perfect crystal, since a real one's defects can outnumber so few carriers. At 300 K the gap is too wide for the sums to give them.", "The highest power factor is sought among the dopings of 10¹⁷ to 10²¹ per cm³ that give the coefficient the carriers' own sign, and leave the Fermi level within 0.5 eV of the gap. At 300 K its coefficient is under 100 μV/K in size, so the carriers' own conduction of heat would leave a poor thermoelectric."]}, "run_times": {"this_property": ["r²SCAN+SOC single point with band energies, 3 runs (14 atoms, 48 k-points): from 14 s (bands at 30 k-points) to 82 s (bands at 150 k-points) on 16 vCPUs, summing to 2.2 min.", "BoltzTraP2, band interpolation and Boltzmann transport (14 atoms, 13 bands, 271 irreducible k-points): 8 s on 4 vCPUs (AMD EPYC).", "BoltzTraP2, band interpolation and search for valleys (14 atoms, 13 bands, 271 irreducible k-points): 4 s on 4 vCPUs (AMD EPYC).", "Together these used 37 vCPU-minutes."]}}